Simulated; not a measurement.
{"material": "R-3m CdCN₂(01-12) on Fm-3m TbN(100)", "family": "junctions of semiconductors and insulators", "design": {"substrate": "TbN", "film": "CdCN2", "fit": 1}, "method": "One abrupt interface between two stoichiometric slabs in vacuum, at 0 K, with the film strained to the substrate. Indices are on the axes of each space group's standard setting. Each crystal was relaxed beforehand in r²SCAN+rVV10 in VASP. The learned potential PET-MAD ranked its faces and endings, and with D3 chose the arrangement, and but for magnetic metals and some other magnets set the film's thinning and inner displacements and each slab's far face, which DFT holds as they are. r²SCAN+rVV10 in our DFT code (PAW, 480 eV, dipole correction) relaxed up to 6 Å on each side of the interface, and the same atoms of each slab alone, for up to three pairs of endings. The values are those of the pair with the highest work of separation less the cost of its two cuts, which is the potential's less what the bare slabs gain in DFT. Band edges are those of the unstrained bulk crystals in HSE06, plus any spin–orbit shift from r²SCAN in VASP, lined up by the atoms' potentials in each slab's middle, and followed to the interface along any field there.", "check_against_measurements": {"summary": "The valence offsets were compared with published measurements on 103 pairs, whatever face was measured, and the conduction offsets on 40, many of them derived from measured gaps. They were 0.91 and 0.93 eV off (root mean square). Half of the valence offsets were within 0.38 eV, but 19 missed by over 1 eV, and the worst by 3.9 eV. Sorted afterwards, those with a face that is said to be made neutral by a partly filled plane, or with a warning of a field, did no better than predicting no change, and those with a gap of over 6 eV were about 1.2 eV off. The work and the dipole are unchecked. About a fifth of the library was added after this comparison: most of its magnets, ordered alloys and semimetals, every crystal of over 24 atoms, and those with Pr, Nd or a noble gas.", "properties": {"valence offset": {"bar": "missed, with a mean error in a change of 0.92 eV, against a bar of 0.35 and 1.76 for predicting no change", "least_change_taken_as_resolved": "0.95 eV"}, "conduction offset": {"bar": "missed, with a mean error in a change of 0.70 eV, against a bar of 0.35 and 1.42 for predicting no change", "least_change_taken_as_resolved": "0.95 eV"}}}, "known_limit": "Where our DFT code holds a lanthanide's 4f shell in the core, it uses pslibrary's PAW files with an added f projector. That projector was set by agreement with VASP, so a repeat in VASP isn't wholly independent. Our DFT code often warns that a k-mesh, which is shifted off Γ, lacks the crystal's symmetry. For 107 bulk crystals with that warning, the HSE06 gaps were within 0.1 eV of VASP's. Its effect on the slabs is untested.", "warnings": ["The 4f electrons of Tb are held in the core, as for a trivalent atom, by pslibrary's PAW files with an added f projector that was set by agreement with VASP.", "Nothing tests how far the two crystals would react in time, or whether this interface could be grown. Other faces, endings or oxygen contents can give very different values."], "substrate": {"formula": "TbN", "space_group": "Fm-3m", "lattice_lengths_A": [4.916, 4.916, 4.916], "face": "(100)", "cells_in_the_ending": 1, "outer_planes_before_relaxing": "TbN, TbN at 2.5 Å", "on_the_relaxed_bare_face": "each element's outermost atom lies at a depth of 0.0 Å for Tb and 0.1 Å for N", "hse06_gap_eV": 0.73, "r2scan_rvv10_gap_without_spin_orbit_coupling_eV": 0.28, "spin_orbit_coupling_included": true, "bare_ionisation_energy_eV": 3.82, "bare_electron_affinity_eV": 3.09}, "film": {"formula": "CdCN2", "space_group": "R-3m", "lattice_lengths_A": [3.533, 3.533, 14.586], "face": "(01-12)", "cells_in_the_ending": 1, "outer_planes_before_relaxing": "N, CdC at 0.5 Å, N at 1.0 Å, N at 2.8 Å", "on_the_relaxed_bare_face": "each element's outermost atom lies at a depth of 0.0 Å for N, 0.4 Å for C and 0.5 Å for Cd", "note": "The lattice lengths are the unstrained crystal's, and the bare levels the strained film's.", "hse06_gap_eV": 3.6, "r2scan_rvv10_gap_without_spin_orbit_coupling_eV": 2.73, "spin_orbit_coupling_included": true, "bare_ionisation_energy_eV": 5.81, "bare_electron_affinity_eV": 2.21}, "fit": "2 cells of CdCN₂(01-12) on 3 of TbN(100), with [2-1-10] along [011], in 36.2 Å² and 110 atoms; the film is strained by −1.1% and −1.6% in the plane and +2.3% along its normal", "values": {"valence_offset_eV": -1.44, "conduction_offset_eV": 1.43, "work_of_separation_J_per_m2": 1.18, "shortest_distance_across_A": 2.4, "interface_dipole_eV": 0.55, "alignment": "straddling (type I), with the lower conduction edge in TbN and the higher valence edge in TbN"}, "standard_errors": {}, "definitions": {"valence_offset_eV": "The film's valence edge less the substrate's.", "conduction_offset_eV": "The film's conduction edge less the substrate's.", "work_of_separation_J_per_m2": "The energy to part the interface into two relaxed slabs, with the film still strained.", "shortest_distance_across_A": "The shortest distance between an atom of the substrate and one of the film.", "interface_dipole_eV": "How far joining raises the film's levels against the substrate's, from where a common vacuum level puts them."}, "search": ["the learned potential PET-MAD, with D3's dispersion, relaxed 32 placings, and has a work of separation of 1.25 J/m² for this one", "TbN ends, before relaxing and in one cell of its face, in TbN, TbN at 2.5 Å", "CdCN₂ ends, before relaxing and in one cell of its face, in N, CdC at 0.5 Å, N at 1.0 Å, N at 2.8 Å", "the potential has no spin, and was given Y in place of Tb"], "other_endings": [], "bonding": "shortest distance across 2.40 Å (Cd–N, the film's atom first); contacts within 1.17 times their covalent radii and 0.7 Å of both atoms' shortest: Cd–N 2.8 per nm² at 2.40 Å, N–Tb 8.3 per nm² at 2.49–2.79 Å, C–Tb 5.5 per nm² at 2.97–2.98 Å", "structure": {"cell_A": [[3.476, 0.0, 0.0], [0.0, 10.427, 0.0], [0.0, 0.0, 53.76]], "symbols": "Tb N Tb N Tb N Tb N Tb N Tb N Tb N Tb N Tb N Tb N Tb N Tb N Tb N Tb N Tb N Tb N Tb N Tb N Tb N Tb N Tb N Tb N Tb N Tb N Tb N Tb N Tb N N Cd C N N Cd C N N Cd C N N Cd C N N Cd C N N Cd C N N Cd C N N Cd C N N Cd C N N Cd C N N Cd C N N Cd C N N Cd C N N Cd C N", "substrate_atoms": 54, "positions_from_the_learned_potential_A": [[3.48, 10.43, 6.84], [1.73, 1.73, 6.87], [1.74, 1.74, 9.21], [3.47, 10.43, 9.2], [3.48, 3.48, 11.66], [1.74, 1.74, 11.66], [1.74, 1.74, 14.11], [-0.0, 3.48, 14.11], [0.0, 0.0, 16.57], [1.74, 1.74, 16.57], [1.74, 1.74, 19.03], [3.48, 10.43, 19.03], [0.0, 0.0, 21.49], [1.74, 1.74, 21.49], [1.74, 1.75, 23.92], [3.47, 10.41, 23.91], [0.0, 0.05, 26.32], [1.74, 1.73, 26.17], [3.48, 3.47, 6.84], [1.73, 5.21, 6.87], [1.74, 5.21, 9.21], [3.47, 3.47, 9.2], [3.48, 6.95, 11.66], [1.74, 5.21, 11.66], [1.74, 5.21, 14.11], [-0.0, 6.95, 14.11], [-0.0, 3.48, 16.57], [1.74, 5.21, 16.57], [1.74, 5.21, 19.03], [3.48, 3.48, 19.03], [-0.0, 3.48, 21.49], [1.74, 5.21, 21.49], [1.74, 5.21, 23.97], [3.47, 3.49, 23.91], [3.47, 3.43, 26.37], [1.74, 5.19, 26.32], [3.48, 6.95, 6.84], [1.73, 8.69, 6.87], [1.74, 8.69, 9.21], [3.47, 6.95, 9.2], [3.48, 10.43, 11.66], [1.74, 8.69, 11.66], [1.74, 8.69, 14.11], [-0.0, 10.43, 14.11], [-0.0, 6.95, 16.57], [1.74, 8.69, 16.57], [1.74, 8.69, 19.03], [3.48, 6.95, 19.03], [-0.0, 6.95, 21.49], [1.74, 8.69, 21.49], [1.74, 8.69, 23.97], [3.47, 6.96, 23.96], [0.0, 6.93, 26.41], [1.73, 8.73, 26.33], [3.48, 7.18, 46.92], [1.74, 5.81, 46.44], [3.47, 8.33, 46.53], [3.47, 4.29, 46.13], [1.74, 6.0, 44.1], [3.47, 4.51, 43.7], [1.74, 7.13, 43.62], [1.73, 8.26, 43.14], [0.0, 4.92, 41.37], [1.74, 8.62, 40.8], [3.48, 6.0, 40.81], [3.47, 7.09, 40.24], [1.74, 8.96, 38.48], [3.48, 7.45, 37.92], [1.74, 4.83, 37.92], [1.73, 5.92, 37.35], [0.0, 7.79, 35.6], [1.74, 6.27, 35.03], [3.48, 8.88, 35.03], [3.47, 4.75, 34.47], [1.74, 6.76, 32.62], [3.47, 5.16, 32.26], [1.74, 7.8, 31.99], [1.74, 8.87, 31.36], [0.0, 5.35, 29.96], [1.74, 9.01, 28.88], [3.47, 6.44, 29.4], [3.47, 7.49, 28.79], [3.48, 1.97, 46.92], [1.74, 0.59, 46.44], [3.47, 3.12, 46.53], [3.47, 9.51, 46.13], [1.74, 0.79, 44.1], [3.47, 9.72, 43.7], [1.74, 1.91, 43.62], [1.73, 3.04, 43.14], [0.0, 10.13, 41.37], [1.74, 3.4, 40.8], [3.48, 0.79, 40.81], [3.47, 1.87, 40.24], [1.74, 3.75, 38.48], [3.48, 2.23, 37.92], [1.74, 10.05, 37.92], [1.73, 0.7, 37.35], [0.0, 2.58, 35.6], [1.74, 1.06, 35.03], [3.48, 3.66, 35.03], [3.47, 9.96, 34.47], [1.74, 1.28, 32.58], [0.0, 10.2, 32.17], [1.74, 2.44, 32.19], [1.73, 3.61, 31.81], [3.47, 0.19, 28.91], [1.74, 3.88, 29.55], [3.47, 1.41, 28.87], [3.47, 2.64, 28.79]], "relaxed_positions_A": [[3.48, 10.43, 6.84], [1.73, 1.73, 6.87], [1.74, 1.74, 9.21], [3.47, 10.43, 9.2], [3.48, 3.48, 11.66], [1.74, 1.74, 11.66], [1.74, 1.74, 14.11], [0.0, 3.48, 14.11], [0.0, 0.0, 16.57], [1.74, 1.74, 16.57], [1.74, 1.74, 19.03], [3.48, 10.43, 19.03], [0.0, 0.0, 21.49], [1.74, 1.74, 21.49], [1.74, 1.75, 23.91], [3.48, 10.41, 23.94], [0.0, 0.08, 26.32], [1.74, 1.72, 26.19], [3.48, 3.47, 6.84], [1.73, 5.21, 6.87], [1.74, 5.21, 9.21], [3.47, 3.47, 9.2], [3.48, 6.95, 11.66], [1.74, 5.21, 11.66], [1.74, 5.21, 14.11], [0.0, 6.95, 14.11], [0.0, 3.48, 16.57], [1.74, 5.21, 16.57], [1.74, 5.21, 19.03], [3.48, 3.48, 19.03], [0.0, 3.48, 21.49], [1.74, 5.21, 21.49], [1.74, 5.21, 23.96], [3.48, 3.5, 23.94], [3.48, 3.42, 26.37], [1.74, 5.18, 26.41], [3.48, 6.95, 6.84], [1.73, 8.69, 6.87], [1.74, 8.69, 9.21], [3.47, 6.95, 9.2], [3.48, 10.43, 11.66], [1.74, 8.69, 11.66], [1.74, 8.69, 14.11], [0.0, 10.43, 14.11], [0.0, 6.95, 16.57], [1.74, 8.69, 16.57], [1.74, 8.69, 19.03], [3.48, 6.95, 19.03], [0.0, 6.95, 21.49], [1.74, 8.69, 21.49], [1.74, 8.69, 23.97], [3.48, 6.95, 24.01], [0.0, 6.93, 26.43], [1.74, 8.75, 26.37], [3.48, 7.15, 46.75], [1.74, 5.77, 46.27], [3.48, 8.3, 46.36], [3.47, 4.26, 45.96], [1.74, 5.97, 43.94], [3.47, 4.48, 43.53], [1.74, 7.1, 43.45], [1.74, 8.22, 42.98], [0.0, 4.88, 41.2], [1.74, 8.58, 40.63], [3.48, 5.97, 40.64], [3.47, 7.06, 40.07], [1.74, 8.93, 38.32], [3.48, 7.41, 37.75], [1.74, 4.8, 37.75], [1.73, 5.89, 37.18], [0.0, 7.76, 35.43], [1.74, 6.24, 34.86], [3.48, 8.85, 34.86], [3.47, 4.72, 34.3], [1.74, 6.7, 32.54], [3.48, 5.12, 32.09], [1.74, 7.78, 31.95], [1.74, 8.85, 31.34], [-0.0, 5.39, 29.86], [1.74, 9.08, 28.75], [3.47, 6.52, 29.38], [3.47, 7.6, 28.83], [3.48, 1.94, 46.75], [1.74, 0.56, 46.27], [3.48, 3.09, 46.36], [3.47, 9.47, 45.96], [1.74, 0.76, 43.94], [3.47, 9.69, 43.53], [1.74, 1.88, 43.45], [1.74, 3.01, 42.98], [0.0, 10.1, 41.2], [1.74, 3.37, 40.63], [3.48, 0.76, 40.64], [3.47, 1.84, 40.07], [1.74, 3.71, 38.32], [3.48, 2.2, 37.75], [1.74, 10.02, 37.75], [1.73, 0.67, 37.18], [0.0, 2.54, 35.43], [1.74, 1.03, 34.86], [3.48, 3.63, 34.86], [3.47, 9.93, 34.3], [1.74, 1.31, 32.45], [-0.0, 10.26, 31.91], [1.74, 2.47, 32.02], [1.74, 3.61, 31.6], [3.48, 0.22, 29.11], [1.74, 4.03, 29.24], [3.47, 1.44, 28.97], [3.47, 2.65, 28.78]], "largest_force_eV_per_A": 0.107}, "run_times": ["structure search with the learned potential PET-MAD and D3 (110 atoms): 241 s on 16 vCPUs (AMD EPYC).", "r²SCAN+rVV10 potentials and edges of a bulk crystal in our DFT code, 2 runs (2 to 4 atoms): 4 s each on 16 vCPUs (AMD EPYC).", "HSE06 band edges of a bulk crystal in our DFT code (2 atoms): 8 s on 16 vCPUs (AMD EPYC).", "HSE06 band edges of a bulk crystal in our DFT code (4 atoms): 6 s on 16 vCPUs (AMD EPYC).", "r²SCAN+rVV10 relaxation of a slab in our DFT code, 3 runs (54 to 110 atoms): 33 to 1,417 s each on 16 vCPUs (AMD EPYC, Intel Xeon).", "r²SCAN+rVV10 single point of a slab in our DFT code, 3 runs (54 to 110 atoms): 15 to 88 s each on 16 vCPUs (AMD EPYC, Intel Xeon)."]}